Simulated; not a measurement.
{"formula": "Mg3B7O13F", "space_group": "R3c", "property": "Raman spectrum", "method": {"name": "harmonic modes at Γ, from force constants, Born charges and Raman tensors by perturbation theory in r²SCAN, with Placzek's formula for a powder's areas at 532 nm and 300 K, off resonance", "program": "The DFT code, with our own scripts for the modes, their symmetries and their areas", "known_error": "In our tests on 40 insulators, half of 110 measured Raman lines were met within 1.4%, and nine in ten within 7%; the line of largest area was the one that is measured strongest in 8 of 10 crystals (whose spectra we took from memory), and no efficiency was set against a measured one."}, "notes": ["Strongest means of largest area. Widths aren't calculated, and a narrow line may stand taller.", "Only a few kinds of bond are examined in naming a mode's motion, so it may also stretch others.", "Stability away from Γ wasn't calculated.", "The remaining notes are on the crystal's structure and ground state.", "The gap in r²SCAN is typically 20 to 30% too narrow, by our tests."], "caution": "Some of these results are doubtful; see the notes after them.", "structure": {"cell": {"a": 8.46, "c": 21.13}, "sites": [["Mg", "18b", 0.059, 0.529, 0], ["B", "6a", 0, 0, 0.1122], ["B", "18b", 0.0055, 0.4996, 0.2591], ["B", "18b", 0.1009, 0.2053, 0.4807], ["O", "6a", 0, 0, 0.4975], ["O", "18b", 0.0226, 0.4389, 0.6971], ["O", "18b", 0.0272, 0.2268, 0.9219], ["O", "18b", 0.0679, 0.3719, 0.1391], ["O", "18b", 0.1642, 0.0055, 0.6146], ["F", "6a", 0, 0, 0.3064]], "relaxed_in": "r²SCAN", "starting_structure": "a guess, made by putting other elements into another crystal's structure, and relaxing or resizing it with learned potentials"}, "values": {"lines_allowed_by_symmetry": 70, "strongest_line_cm-1": 204, "strongest_line_percent_of_area": 12, "strongest_line_efficiency_1e-9_per_cm_per_sr": 3.3, "total_efficiency_1e-9_per_cm_per_sr": 27, "lines": [{"frequency_cm-1": 158, "symmetry": "E", "area_percent_of_strongest": "<1", "kinetic_energy_and_motion": "Mg 41%, O 37%"}, {"frequency_cm-1": 177, "symmetry": "E", "area_percent_of_strongest": 23, "kinetic_energy_and_motion": "O 70%, B 17%"}, {"frequency_cm-1": 181, "symmetry": "A1", "area_percent_of_strongest": 3, "kinetic_energy_and_motion": "O 83%, B 16%"}, {"frequency_cm-1": 204, "symmetry": "A1", "area_percent_of_strongest": 100, "kinetic_energy_and_motion": "F 55%, O 32%"}, {"frequency_cm-1": 211, "symmetry": "E", "area_percent_of_strongest": 6, "kinetic_energy_and_motion": "O 58%, Mg 27%"}, {"frequency_cm-1": 226, "symmetry": "E", "area_percent_of_strongest": 2, "kinetic_energy_and_motion": "O 53%, Mg 29%"}, {"frequency_cm-1": 230, "symmetry": "E", "area_percent_of_strongest": 11, "kinetic_energy_and_motion": "Mg 66%, O 20%"}, {"frequency_cm-1": 231, "symmetry": "A1", "area_percent_of_strongest": 36, "kinetic_energy_and_motion": "O 53%, B 20%, F 19%"}, {"frequency_cm-1": 239, "symmetry": "E", "area_percent_of_strongest": "<1", "kinetic_energy_and_motion": "O 46%, Mg 33%"}, {"frequency_cm-1": 264, "symmetry": "E", "area_percent_of_strongest": 3, "kinetic_energy_and_motion": "Mg 38%, O 31%, F 25%"}, {"frequency_cm-1": 270, "symmetry": "E", "area_percent_of_strongest": 2, "kinetic_energy_and_motion": "Mg 66%, O 16%, F 15%"}, {"frequency_cm-1": 289, "symmetry": "E", "area_percent_of_strongest": 9, "kinetic_energy_and_motion": "Mg 44%, F 43%"}, {"frequency_cm-1": 291, "symmetry": "A1", "area_percent_of_strongest": 13, "kinetic_energy_and_motion": "Mg 84%"}, {"frequency_cm-1": 300, "symmetry": "A1", "area_percent_of_strongest": 10, "kinetic_energy_and_motion": "Mg 76%"}, {"frequency_cm-1": 300, "symmetry": "E", "area_percent_of_strongest": 4, "kinetic_energy_and_motion": "F 51%, Mg 24%, O 20%"}, {"frequency_cm-1": 315, "symmetry": "A1", "area_percent_of_strongest": 16, "kinetic_energy_and_motion": "Mg 61%, O 35%"}, {"frequency_cm-1": 325, "symmetry": "E", "area_percent_of_strongest": 5, "kinetic_energy_and_motion": "Mg 67%, O 21%"}, {"frequency_cm-1": 335, "symmetry": "E", "area_percent_of_strongest": 6, "kinetic_energy_and_motion": "O 76%, Mg 19%"}, {"frequency_cm-1": 349, "symmetry": "E", "area_percent_of_strongest": 8, "kinetic_energy_and_motion": "O 84%"}, {"frequency_cm-1": 371, "symmetry": "A1", "area_percent_of_strongest": 7, "kinetic_energy_and_motion": "O 71%, Mg 19%"}, {"frequency_cm-1": 384, "symmetry": "E", "area_percent_of_strongest": 5, "kinetic_energy_and_motion": "O 57%, Mg 38%"}, {"frequency_cm-1": 385, "symmetry": "E", "area_percent_of_strongest": 4, "kinetic_energy_and_motion": "O 76%, B 16%"}, {"frequency_cm-1": 403, "symmetry": "A1", "area_percent_of_strongest": 31, "kinetic_energy_and_motion": "O 88%"}, {"frequency_cm-1": 408, "symmetry": "E", "area_percent_of_strongest": 1, "kinetic_energy_and_motion": "O 85%"}, {"frequency_cm-1": 454, "symmetry": "E", "area_percent_of_strongest": 5, "kinetic_energy_and_motion": "O 75%, Mg 17%"}, {"frequency_cm-1": 470, "symmetry": "E", "area_percent_of_strongest": 2, "kinetic_energy_and_motion": "O 76%"}, {"frequency_cm-1": 471, "symmetry": "A1", "area_percent_of_strongest": 2, "kinetic_energy_and_motion": "O 79%"}, {"frequency_cm-1": 476, "symmetry": "E", "area_percent_of_strongest": "<1", "kinetic_energy_and_motion": "O 79%, B 17%"}, {"frequency_cm-1": 491, "symmetry": "E", "area_percent_of_strongest": 1, "kinetic_energy_and_motion": "O 81%, B 16%"}, {"frequency_cm-1": 530, "symmetry": "E", "area_percent_of_strongest": 3, "kinetic_energy_and_motion": "O 78%, B 16%"}, {"frequency_cm-1": 547, "symmetry": "A1", "area_percent_of_strongest": 18, "kinetic_energy_and_motion": "O 86%"}, {"frequency_cm-1": 569, "symmetry": "A1", "area_percent_of_strongest": 28, "kinetic_energy_and_motion": "O 64%, B 32%"}, {"frequency_cm-1": 570, "symmetry": "E", "area_percent_of_strongest": 8, "kinetic_energy_and_motion": "O 74%, B 22%"}, {"frequency_cm-1": 589, "symmetry": "E", "area_percent_of_strongest": 1, "kinetic_energy_and_motion": "O 58%, B 41%"}, {"frequency_cm-1": 602, "symmetry": "E", "area_percent_of_strongest": 4, "kinetic_energy_and_motion": "O 78%, B 20%"}, {"frequency_cm-1": 626, "symmetry": "E", "area_percent_of_strongest": 3, "kinetic_energy_and_motion": "O 68%, B 30%"}, {"frequency_cm-1": 638, "symmetry": "A1", "area_percent_of_strongest": 97, "kinetic_energy_and_motion": "O 71%, B 29%"}, {"frequency_cm-1": 641, "symmetry": "E", "area_percent_of_strongest": 32, "kinetic_energy_and_motion": "O 54%, B 44%"}, {"frequency_cm-1": 649, "symmetry": "A1", "area_percent_of_strongest": 59, "kinetic_energy_and_motion": "O 65%, B 33%"}, {"frequency_cm-1": 671, "symmetry": "A1", "area_percent_of_strongest": 91, "kinetic_energy_and_motion": "O 68%, B 32%"}, {"frequency_cm-1": 684, "symmetry": "E", "area_percent_of_strongest": "<1", "kinetic_energy_and_motion": "B 57%, O 43%"}, {"frequency_cm-1": 719, "symmetry": "E", "area_percent_of_strongest": "<1", "kinetic_energy_and_motion": "O 85%"}, {"frequency_cm-1": 736, "symmetry": "E", "area_percent_of_strongest": 3, "kinetic_energy_and_motion": "O 81%, B 18%"}, {"frequency_cm-1": 772, "symmetry": "E", "area_percent_of_strongest": "<1", "kinetic_energy_and_motion": "O 70%, B 29%; stretches B–O"}, {"frequency_cm-1": 795, "symmetry": "A1", "area_percent_of_strongest": 2, "kinetic_energy_and_motion": "O 83%, B 16%"}, {"frequency_cm-1": 800, "symmetry": "E", "area_percent_of_strongest": "<1", "kinetic_energy_and_motion": "O 84%, B 16%"}, {"frequency_cm-1": 806, "symmetry": "E", "area_percent_of_strongest": "<1", "kinetic_energy_and_motion": "O 87%"}, {"frequency_cm-1": 859, "symmetry": "E", "area_percent_of_strongest": "<1", "kinetic_energy_and_motion": "O 84%, B 16%"}, {"frequency_cm-1": 867, "symmetry": "A1", "area_percent_of_strongest": 5, "kinetic_energy_and_motion": "O 62%, B 37%"}, {"frequency_cm-1": 896, "symmetry": "E", "area_percent_of_strongest": 2, "kinetic_energy_and_motion": "O 75%, B 25%; stretches B–O"}, {"frequency_cm-1": 926, "symmetry": "E", "area_percent_of_strongest": 3, "kinetic_energy_and_motion": "B 64%, O 36%; stretches B–O"}, {"frequency_cm-1": 946, "symmetry": "E", "area_percent_of_strongest": 13, "kinetic_energy_and_motion": "B 55%, O 44%; stretches B–O"}, {"frequency_cm-1": 948, "symmetry": "E", "area_percent_of_strongest": 4, "kinetic_energy_and_motion": "O 51%, B 49%; stretches B–O"}, {"frequency_cm-1": 952, "symmetry": "A1", "area_percent_of_strongest": 5, "kinetic_energy_and_motion": "O 51%, B 49%; stretches B–O"}, {"frequency_cm-1": 957, "symmetry": "A1", "area_percent_of_strongest": 5, "kinetic_energy_and_motion": "O 58%, B 42%; stretches B–O"}, {"frequency_cm-1": 970, "symmetry": "E", "area_percent_of_strongest": 10, "kinetic_energy_and_motion": "O 61%, B 39%; stretches B–O"}, {"frequency_cm-1": 983, "symmetry": "A1", "area_percent_of_strongest": 3, "kinetic_energy_and_motion": "B 59%, O 41%; stretches B–O"}, {"frequency_cm-1": 983, "symmetry": "E", "area_percent_of_strongest": 8, "kinetic_energy_and_motion": "O 58%, B 42%; stretches B–O"}, {"frequency_cm-1": 1032, "symmetry": "A1", "area_percent_of_strongest": 13, "kinetic_energy_and_motion": "B 59%, O 41%; stretches B–O"}, {"frequency_cm-1": 1066, "symmetry": "E", "area_percent_of_strongest": 4, "kinetic_energy_and_motion": "B 78%, O 22%; stretches B–O"}, {"frequency_cm-1": 1069, "symmetry": "A1", "area_percent_of_strongest": 6, "kinetic_energy_and_motion": "B 83%, O 17%; stretches B–O"}, {"frequency_cm-1": 1090, "symmetry": "E", "area_percent_of_strongest": 4, "kinetic_energy_and_motion": "B 78%, O 22%; stretches B–O"}, {"frequency_cm-1": 1097, "symmetry": "A1", "area_percent_of_strongest": 5, "kinetic_energy_and_motion": "B 51%, O 49%; stretches B–O"}, {"frequency_cm-1": 1101, "symmetry": "E", "area_percent_of_strongest": 3, "kinetic_energy_and_motion": "B 64%, O 35%; stretches B–O"}, {"frequency_cm-1": 1136, "symmetry": "E", "area_percent_of_strongest": 5, "kinetic_energy_and_motion": "B 70%, O 29%; stretches B–O"}, {"frequency_cm-1": 1159, "symmetry": "A1", "area_percent_of_strongest": 24, "kinetic_energy_and_motion": "B 68%, O 31%; stretches B–O"}, {"frequency_cm-1": 1178, "symmetry": "E", "area_percent_of_strongest": 8, "kinetic_energy_and_motion": "B 81%, O 18%; stretches B–O"}, {"frequency_cm-1": 1207, "symmetry": "E", "area_percent_of_strongest": 2, "kinetic_energy_and_motion": "B 74%, O 26%; stretches B–O"}, {"frequency_cm-1": 1394, "symmetry": "E", "area_percent_of_strongest": "<1", "kinetic_energy_and_motion": "B 73%, O 27%; stretches B–O"}, {"frequency_cm-1": 1408, "symmetry": "E", "area_percent_of_strongest": 2, "kinetic_energy_and_motion": "B 73%, O 27%; stretches B–O"}], "optical_modes_by_where_symmetry_allows_them": {"Raman and infrared": "23A1 + 47E", "neither Raman nor infrared": "24A2"}, "mean_electronic_permittivity": 2.57}, "ground_state": {"method": "r²SCAN", "program": "dft", "energy_above_hull_meV_per_atom": 0, "magnetic_order": "none"}, "notes_on_the_results": {"notes": ["The line at 638 cm⁻¹ is 97% as strong as the strongest, so a small error could make them change places.", "In the vibration at 204 cm⁻¹, with the largest move of an atom taken as 0.1 Å, the first-order changes of length include −0.01 to +0.02 Å for Mg–O (2.04 to 2.10 Å long, and changing most at 2.04).", "For the three strongest lines, the sites with at least 15% of the kinetic energy are: F (55%) in the A1 line at 204 cm⁻¹; O4 (31%) and B2 (15%) in the A1 line at 638 cm⁻¹; O5 (29%) and O3 (18%) in the A1 line at 671 cm⁻¹. An element's sites are numbered in the structure's order.", "Polar modes are given at their transverse frequencies, with only the Raman area that is scattered within about 15 cm⁻¹ of those. Their longitudinal and oblique waves scatter at other frequencies, up to 1432 cm⁻¹, and are left out of the lines, the total and the shares."]}, "run_times": {"this_property": ["r²SCAN DFPT Γ-point phonons, permittivity and Born charges with their ground state (48 atoms, 3×3×3 k-mesh, further k-points of its own for the field's response): 3.7 min on 16 vCPUs (Intel Xeon).", "r²SCAN DFPT Raman tensors and χ⁽²⁾ with their ground state (48 atoms, 2×2×2 k-mesh, 3×3×3 k-mesh for the density and further k-points of its own for the field's response): 2.8 min on 16 vCPUs (Intel Xeon).", "Together these used 1.7 vCPU-hours."]}}